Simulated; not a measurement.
{"material": "P4₂/mnm RuO₂(110) on Fm-3m Li₃Sb(110)", "family": "metals on semiconductors and insulators", "design": {"substrate": "Li3Sb", "film": "RuO2", "fit": 1}, "method": "One abrupt interface between two stoichiometric slabs in vacuum, at 0 K, with the film strained to the substrate. Indices are on the axes of each space group's standard setting. Each crystal was relaxed beforehand in r²SCAN+rVV10 in VASP. The learned potential PET-MAD ranked its faces and endings, and with D3 chose the arrangement, and but for magnetic metals and some other magnets set the film's thinning and inner displacements and each slab's far face, which DFT holds as they are. r²SCAN+rVV10 in our DFT code (PAW, 480 eV, dipole correction) relaxed up to 6 Å on each side of the interface, and the same atoms of each slab alone, for up to three pairs of endings. The values are those of the pair with the highest work of separation less the cost of its two cuts, which is the potential's less what the bare slabs gain in DFT. Band edges are those of the unstrained bulk crystals in HSE06, plus any spin–orbit shift from r²SCAN in VASP, lined up by the atoms' potentials in each slab's middle, and followed to the interface along any field there.", "check_against_measurements": {"summary": "The barriers were compared with published measurements on 249 pairs, whatever face was measured and with a pair's two barriers related by its measured gap, and were 0.45 eV off for electrons and 0.53 for holes (root mean square), with the largest misses on wide gaps. Their differences between two substrates under one metal beat predicting none, though for electrons only narrowly without the gaps of over 5 eV, but those between two metals on one substrate didn't: they were 0.44 eV off against 0.38, though 70% of those measured at 0.2 eV or more had the right sign. The works were compared with those of 62 pairs, mostly from liquid drops on ceramics or glass and then raised by 28% (the median by which the solid metals' calculated surface energies exceed their liquids' measured surface tensions), and were 0.76 J/m² too high on average, most of all on nitrides, SiC and diamond, and their differences were worse than predicting none (1.04 against 0.54 J/m²). The dipole is unchecked. Where two metals' barriers were calculated to differ by 0.65 eV or more, the measured difference was typically a third of that, so a ranking of metals is the calculation's, and may not hold in real contacts. The 25 electron barriers that were calculated at 0.6 eV or less, with 1.5 eV or more for holes, were 0.5 eV too low on average. About a fifth of the library was added after this comparison: most of its magnets, ordered alloys and semimetals, every crystal of over 24 atoms, and those with Pr, Nd or a noble gas. Eleven electron barriers with those metals, seven of them Cr's, were then 0.77 eV off, or 0.43 without Cr on BN, which was 2.2 eV too low. Three more were stopped unfinished.", "properties": {"electron barrier": {"bar": "missed, with an error in a change of substrate of 0.63 eV, against a bar of 0.40 and 1.31 for predicting no change", "least_change_taken_as_resolved": "0.65 eV"}, "hole barrier": {"bar": "missed, with an error in a change of substrate of 0.80 eV, against a bar of 0.40 and 1.71 for predicting no change", "least_change_taken_as_resolved": "0.8 eV"}}, "failed": {"a barrier's change between two metals on one substrate": "an error of 0.44 eV, against a bar of 0.40 and 0.38 for predicting no change", "work of separation": "an error in a change of 1.04 J/m², against a bar of 0.45 and 0.54 for predicting no change"}}, "known_limit": "Against measurements of liquid metals on crystals with a gap, this method's works of separation did worse than predicting no change. They are those of ideal, clean faces, and can be many times the measured ones, above all on diamond, SiC and nitrides. Our DFT code often warns that a k-mesh, which is shifted off Γ, lacks the crystal's symmetry. For 107 bulk crystals with that warning, the HSE06 gaps were within 0.1 eV of VASP's. Its effect on the slabs is untested.", "warnings": ["Nothing tests how far the two crystals would react in time, or whether this interface could be grown. Other faces, endings or oxygen contents can give very different values."], "caution": "Some of these results are doubtful; see the notes after them.", "substrate": {"formula": "Li3Sb", "space_group": "Fm-3m", "lattice_lengths_A": [6.526, 6.526, 6.526], "face": "(110)", "cells_in_the_ending": 1, "outer_planes_before_relaxing": "Li₃Sb, Li₃Sb at 2.3 Å", "on_the_relaxed_bare_face": "each element's outermost atom lies at a depth of 0.0 Å for Li and 0.1 Å for Sb", "hse06_gap_eV": 1.03, "r2scan_rvv10_gap_without_spin_orbit_coupling_eV": 1.08, "spin_orbit_coupling_included": true, "bare_ionisation_energy_eV": 4.41, "bare_electron_affinity_eV": 3.38}, "film": {"formula": "RuO2", "space_group": "P4_2/mnm", "lattice_lengths_A": [4.469, 4.469, 3.11], "face": "(110)", "cells_in_the_ending": 1, "outer_planes_before_relaxing": "O, Ru₂O₂ at 1.2 Å, O at 2.5 Å", "on_the_relaxed_bare_face": "each element's outermost atom lies at a depth of 0.0 Å for O and 1.1 Å for Ru", "note": "The lattice lengths are the unstrained crystal's, and the bare levels the strained film's.", "bare_work_function_eV": 5.49}, "fit": "3 cells of RuO₂(110) on 2 of Li₃Sb(110), with [1-10] along [001], in 60.2 Å² and 152 atoms; the film is strained by +3.3% and −1.1% in the plane and +0.4% along its normal", "values": {"electron_barrier_eV": 1.08, "hole_barrier_eV": -0.05, "work_of_separation_J_per_m2": 2.49, "shortest_distance_across_A": 1.78, "interface_dipole_eV": 1.03}, "standard_errors": {"electron_barrier_eV": 0.2, "hole_barrier_eV": 0.2, "interface_dipole_eV": 0.2}, "definitions": {"electron_barrier_eV": "The substrate's conduction edge less the Fermi level.", "hole_barrier_eV": "The Fermi level less the substrate's valence edge.", "work_of_separation_J_per_m2": "The energy to part the interface into two relaxed slabs, with the film still strained.", "shortest_distance_across_A": "The shortest distance between an atom of the substrate and one of the film.", "interface_dipole_eV": "How far joining raises the film's levels against the substrate's, from where a common vacuum level puts them.", "standard_errors": "Rough allowances for tied endings, a field in a slab, charge in r²SCAN's bands or a semimetal's gap on the k-mesh. They aren't statistical, and leave out the method's own error."}, "search": ["the learned potential PET-MAD, with D3's dispersion, relaxed 32 placings, and has a work of separation of 2.59 J/m² for this one", "Li₃Sb ends, before relaxing and in one cell of its face, in Li₃Sb, Li₃Sb at 2.3 Å", "RuO₂ ends, before relaxing and in one cell of its face, in O, Ru₂O₂ at 1.2 Å, O at 2.5 Å"], "other_endings": [], "bonding": "shortest distance across 1.78 Å (O–Li, the film's atom first); contacts within 1.17 times their covalent radii and 0.7 Å of both atoms' shortest: O–Li 18.3 per nm² at 1.78–2.03 Å, Ru–Li 1.7 per nm² at 2.57 Å, Ru–Sb 5.0 per nm² at 2.69–2.92 Å", "structure": {"cell_A": [[0.0, 6.526, 0.0], [-9.229, 0.0, 0.0], [0.0, 0.0, 48.0]], "symbols": "Li Li Li Sb Li Li Li Sb Li Li Li Sb Li Li Li Sb Li Li Li Sb Li Li Li Sb Li Li Li Sb Li Li Li Sb Li Li Li Sb Li Li Li Sb Li Li Li Sb Li Li Li Sb Li Li Li Sb Li Li Li Sb Li Li Li Sb Li Li Li Sb Li Li Li Sb Li Li Li Sb Li Li Li Sb Li Li Li Sb O Ru Ru O O O O Ru Ru O O O O Ru Ru O O O O Ru Ru O O O O Ru Ru O O O O Ru Ru O O O O Ru Ru O O O O Ru Ru O O O O Ru Ru O O O O Ru Ru O O O O Ru Ru O O O O Ru Ru O O O", "substrate_atoms": 80, "positions_from_the_learned_potential_A": [[-2.3, 3.26, 7.32], [-4.61, 5.12, 7.0], [-4.61, 1.41, 7.0], [-2.3, 0.0, 7.06], [-4.62, 6.53, 9.34], [-2.31, 1.57, 9.36], [-2.31, 4.96, 9.35], [-4.61, 3.26, 9.23], [-2.31, 3.26, 11.62], [-4.61, 4.89, 11.62], [-4.61, 1.63, 11.62], [-2.31, 0.0, 11.62], [-4.61, 0.0, 13.93], [-2.31, 1.63, 13.93], [-2.31, 4.89, 13.93], [-4.61, 3.26, 13.93], [-2.31, 3.26, 16.24], [-4.61, 4.89, 16.24], [-4.61, 1.63, 16.24], [-2.31, 0.0, 16.24], [-4.61, 0.0, 18.54], [-2.31, 1.63, 18.54], [-2.31, 4.89, 18.54], [-4.61, 3.26, 18.54], [-2.31, 3.26, 20.85], [-4.61, 4.89, 20.85], [-4.61, 1.63, 20.85], [-2.31, 0.0, 20.85], [-4.61, 0.0, 23.16], [-2.31, 1.63, 23.16], [-2.31, 4.89, 23.16], [-4.61, 3.26, 23.16], [-2.33, 3.26, 25.8], [-4.63, 4.94, 25.48], [-4.64, 1.6, 25.46], [-2.31, 0.0, 25.41], [-4.64, 0.08, 27.86], [-2.23, 1.56, 28.33], [-2.33, 5.0, 28.33], [-4.64, 3.26, 27.75], [-6.91, 3.26, 7.32], [-9.22, 5.12, 7.0], [-9.22, 1.41, 7.0], [-6.92, 0.0, 7.06], [-0.0, 6.53, 9.34], [-6.92, 1.57, 9.36], [-6.92, 4.96, 9.35], [-9.23, 3.26, 9.23], [-6.92, 3.26, 11.62], [0.0, 4.89, 11.62], [0.0, 1.63, 11.62], [-6.92, 0.0, 11.62], [0.0, 0.0, 13.93], [-6.92, 1.63, 13.93], [-6.92, 4.89, 13.93], [0.0, 3.26, 13.93], [-6.92, 3.26, 16.24], [0.0, 4.89, 16.24], [0.0, 1.63, 16.24], [-6.92, 0.0, 16.24], [0.0, 0.0, 18.54], [-6.92, 1.63, 18.54], [-6.92, 4.89, 18.54], [0.0, 3.26, 18.54], [-6.92, 3.26, 20.85], [0.0, 4.89, 20.85], [0.0, 1.63, 20.85], [-6.92, 0.0, 20.85], [0.0, 0.0, 23.16], [-6.92, 1.63, 23.16], [-6.92, 4.89, 23.16], [0.0, 3.26, 23.16], [-6.94, 3.31, 25.82], [-0.02, 4.88, 25.3], [-0.01, 1.65, 25.37], [-6.95, 6.52, 25.41], [-0.03, 6.41, 27.3], [-7.06, 1.55, 28.33], [-6.97, 5.0, 28.34], [-0.03, 3.34, 27.51], [-3.11, 3.29, 41.0], [-3.1, 0.03, 39.73], [-4.64, 3.29, 39.92], [-4.64, 5.31, 39.89], [-4.64, 1.28, 39.89], [-3.1, 3.29, 38.62], [-3.1, 0.03, 37.87], [-3.1, 3.29, 36.68], [-4.64, 0.03, 36.65], [-4.64, 2.02, 36.66], [-4.64, 4.56, 36.66], [-3.1, 0.03, 35.42], [-3.1, 3.29, 34.73], [-3.1, 0.03, 33.5], [-4.64, 3.29, 33.5], [-4.64, 5.28, 33.5], [-4.64, 1.3, 33.49], [-3.09, 3.3, 32.28], [-3.06, 0.03, 31.57], [-3.26, 3.28, 30.32], [-4.64, 0.02, 30.42], [-4.64, 1.9, 30.49], [-4.64, 4.67, 30.48], [-3.15, 0.03, 29.01], [-6.18, 3.29, 41.0], [-6.18, 0.03, 39.73], [-7.72, 3.29, 39.92], [-7.72, 5.31, 39.89], [-7.72, 1.28, 39.89], [-6.18, 3.29, 38.62], [-6.18, 0.03, 37.87], [-6.18, 3.29, 36.68], [-7.72, 0.03, 36.65], [-7.71, 2.02, 36.66], [-7.71, 4.56, 36.66], [-6.18, 0.03, 35.42], [-6.18, 3.29, 34.73], [-6.19, 0.03, 33.5], [-7.73, 3.29, 33.46], [-7.73, 5.28, 33.49], [-7.73, 1.3, 33.48], [-6.19, 3.29, 32.28], [-6.22, 0.02, 31.58], [-6.03, 3.28, 30.32], [-7.72, 0.02, 30.34], [-7.64, 2.04, 30.19], [-7.64, 4.53, 30.19], [-6.14, 0.03, 29.01], [-0.03, 3.29, 41.0], [-0.03, 0.03, 39.73], [-1.57, 3.29, 39.92], [-1.57, 5.31, 39.89], [-1.56, 1.28, 39.89], [-0.02, 3.29, 38.62], [-0.03, 0.03, 37.87], [-0.02, 3.29, 36.68], [-1.56, 0.03, 36.65], [-1.56, 2.02, 36.66], [-1.56, 4.56, 36.66], [-0.03, 0.03, 35.42], [-0.03, 3.29, 34.73], [-0.03, 0.03, 33.48], [-1.55, 3.29, 33.46], [-1.55, 5.28, 33.49], [-1.56, 1.3, 33.48], [-0.03, 3.29, 32.19], [-0.03, 0.02, 31.53], [-0.03, 3.29, 30.2], [-1.57, 0.02, 30.33], [-1.64, 2.04, 30.19], [-1.64, 4.53, 30.19], [-0.02, 0.04, 29.08]], "relaxed_positions_A": [[-2.3, 3.26, 7.32], [-4.61, 5.12, 7.0], [-4.61, 1.41, 7.0], [-2.3, 0.0, 7.06], [-4.62, 6.53, 9.34], [-2.31, 1.57, 9.36], [-2.31, 4.96, 9.35], [-4.61, 3.26, 9.23], [-2.31, 3.26, 11.62], [-4.61, 4.89, 11.62], [-4.61, 1.63, 11.62], [-2.31, 0.0, 11.62], [-4.61, 0.0, 13.93], [-2.31, 1.63, 13.93], [-2.31, 4.89, 13.93], [-4.61, 3.26, 13.93], [-2.31, 3.26, 16.24], [-4.61, 4.89, 16.24], [-4.61, 1.63, 16.24], [-2.31, 0.0, 16.24], [-4.61, 0.0, 18.54], [-2.31, 1.63, 18.54], [-2.31, 4.89, 18.54], [-4.61, 3.26, 18.54], [-2.31, 3.26, 20.85], [-4.61, 4.89, 20.85], [-4.61, 1.63, 20.85], [-2.31, 0.0, 20.85], [-4.61, 0.0, 23.16], [-2.31, 1.63, 23.16], [-2.31, 4.89, 23.16], [-4.61, 3.26, 23.16], [-2.33, 3.27, 25.82], [-4.63, 4.94, 25.48], [-4.63, 1.6, 25.47], [-2.3, 0.0, 25.46], [-4.64, 0.02, 27.88], [-2.27, 1.57, 28.36], [-2.29, 4.99, 28.35], [-4.64, 3.27, 27.78], [-6.91, 3.26, 7.32], [-9.22, 5.12, 7.0], [-9.22, 1.41, 7.0], [-6.92, 0.0, 7.06], [-0.0, 6.53, 9.34], [-6.92, 1.57, 9.36], [-6.92, 4.96, 9.35], [-9.23, 3.26, 9.23], [-6.92, 3.26, 11.62], [0.0, 4.89, 11.62], [0.0, 1.63, 11.62], [-6.92, 0.0, 11.62], [0.0, 0.0, 13.93], [-6.92, 1.63, 13.93], [-6.92, 4.89, 13.93], [0.0, 3.26, 13.93], [-6.92, 3.26, 16.24], [0.0, 4.89, 16.24], [0.0, 1.63, 16.24], [-6.92, 0.0, 16.24], [0.0, 0.0, 18.54], [-6.92, 1.63, 18.54], [-6.92, 4.89, 18.54], [0.0, 3.26, 18.54], [-6.92, 3.26, 20.85], [0.0, 4.89, 20.85], [0.0, 1.63, 20.85], [-6.92, 0.0, 20.85], [0.0, 0.0, 23.16], [-6.92, 1.63, 23.16], [-6.92, 4.89, 23.16], [0.0, 3.26, 23.16], [-6.94, 3.28, 25.82], [-0.02, 4.9, 25.31], [-0.01, 1.64, 25.32], [-6.95, 6.53, 25.46], [-0.02, 6.53, 27.34], [-7.0, 1.57, 28.36], [-6.99, 4.99, 28.35], [-0.02, 3.3, 27.51], [-3.11, 3.29, 41.03], [-3.1, 0.03, 39.75], [-4.64, 3.29, 39.94], [-4.64, 5.3, 39.91], [-4.64, 1.27, 39.91], [-3.1, 3.29, 38.64], [-3.1, 0.02, 37.89], [-3.1, 3.29, 36.7], [-4.64, 0.02, 36.67], [-4.64, 2.02, 36.68], [-4.64, 4.56, 36.68], [-3.1, 0.02, 35.44], [-3.1, 3.29, 34.75], [-3.1, 0.02, 33.53], [-4.64, 3.28, 33.52], [-4.64, 5.27, 33.52], [-4.64, 1.3, 33.52], [-3.09, 3.28, 32.3], [-3.06, 0.02, 31.62], [-3.24, 3.28, 30.34], [-4.64, 0.02, 30.44], [-4.64, 1.88, 30.49], [-4.64, 4.67, 30.49], [-3.14, 0.02, 29.06], [-6.18, 3.29, 41.03], [-6.18, 0.03, 39.75], [-7.72, 3.29, 39.94], [-7.72, 5.3, 39.91], [-7.72, 1.27, 39.91], [-6.18, 3.29, 38.64], [-6.18, 0.02, 37.89], [-6.18, 3.29, 36.7], [-7.72, 0.02, 36.67], [-7.71, 2.02, 36.68], [-7.71, 4.56, 36.68], [-6.18, 0.02, 35.44], [-6.18, 3.29, 34.75], [-6.18, 0.02, 33.53], [-7.73, 3.28, 33.48], [-7.72, 5.26, 33.51], [-7.72, 1.31, 33.51], [-6.19, 3.28, 32.3], [-6.22, 0.02, 31.62], [-6.04, 3.28, 30.34], [-7.72, 0.01, 30.38], [-7.65, 2.02, 30.22], [-7.65, 4.54, 30.22], [-6.14, 0.02, 29.06], [-0.03, 3.29, 41.03], [-0.03, 0.03, 39.75], [-1.57, 3.29, 39.94], [-1.57, 5.3, 39.91], [-1.56, 1.27, 39.91], [-0.02, 3.29, 38.64], [-0.03, 0.02, 37.89], [-0.02, 3.29, 36.7], [-1.56, 0.02, 36.67], [-1.56, 2.02, 36.68], [-1.56, 4.56, 36.68], [-0.03, 0.02, 35.44], [-0.03, 3.29, 34.75], [-0.03, 0.02, 33.52], [-1.55, 3.28, 33.48], [-1.56, 5.26, 33.51], [-1.56, 1.31, 33.51], [-0.03, 3.28, 32.22], [-0.03, 0.02, 31.58], [-0.03, 3.28, 30.2], [-1.56, 0.01, 30.38], [-1.63, 2.02, 30.22], [-1.63, 4.54, 30.22], [-0.03, 0.02, 29.12]], "largest_force_eV_per_A": 0.071}, "notes_on_the_results": {"warnings": ["The Fermi level has reached r²SCAN's own valence band, whose carriers hold it back, so the barriers are less sure. The edges are read just behind the relaxed atoms.", "A negative barrier's size isn't reliable, since the edges were corrected after the charge had settled, and the k-mesh misses the band's extremum. It means that there is little or no barrier, and that the other is about the gap."]}, "run_times": ["structure search with the learned potential PET-MAD and D3 (152 atoms): 266 s on 16 vCPUs (AMD EPYC).", "r²SCAN+rVV10 potentials and edges of a bulk crystal in our DFT code (4 atoms): 6 s on 16 vCPUs (AMD EPYC).", "HSE06 band edges of a bulk crystal in our DFT code (4 atoms): 6 s on 16 vCPUs (AMD EPYC).", "r²SCAN+rVV10 relaxation of a slab in our DFT code, 3 runs (72 to 152 atoms): 49 to 444 s each on 16 vCPUs (AMD EPYC).", "r²SCAN+rVV10 single point of a slab in our DFT code, 3 runs (72 to 152 atoms): 35 to 426 s each on 16 vCPUs (AMD EPYC)."]}